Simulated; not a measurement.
{"subject": "Diffusion of the Al vacancy along the coincidence interface of Al3Sc(111) with N-terminated WC-type TaN(0001)", "series": ["Vacancies, alone or with a guest, diffusing along the coincidence interface of Al3Sc(111) with N-terminated WC-type TaN(0001), in which the moving element changes", "Diffusion of the Al vacancy along interfaces of Al3Sc (L12), in which the liner or cap changes"], "method": "Plane-wave PAW r²SCAN, at a cutoff of 510 eV, with no spin–orbit coupling, zero-point energy, tunnelling or entropy. The periodic cell has 156 sites and one defect, 10.0 Å from its images. Its size is fixed, as are the atoms at its second interface, 13.1 Å away through the Al3Sc and 9.9 Å on the other side. The perfect crystal's cell has 108 sites, and meshes that are about as dense. A learned potential proposed the defect's forms and the hops between them, some of several atoms at once, from 4.5 Å into the Al3Sc, where heights are negative, to 1.0 Å beyond the interface. An optimiser of ours then relaxed on r²SCAN's forces the forms that might be lowest, and the forms and saddles of the lowest routes, aiming at 0.03 eV/Å, on 4 k-points and with a Gaussian smearing of 0.25 eV. Those runs had no spin. Hops in which atoms pass from site to site in a ring round the cell, or that take an antisite about half its width from the rest of the defect, were left out. Each relaxed hop was traced from end to end, in steps that move no atom by more than about 1 Å, so a short one may have no points but its ends and its top. No frequencies were calculated. Each energy is a single point on 28 k-points, with a search for lower electronic states, extrapolated from a smearing of 0.15 eV. There the program solves a few k-points and interpolates to the rest, and the search's trials take a coarser mesh. The other methods are such single points on r²SCAN's deciding structures, on 28 k-points, scaled to their own volume of Al3Sc: PBEsol (480 eV, lengths × 0.9961) and RPBE (480 eV, lengths × 1.0128). Lengths, charges and moments are r²SCAN's. A route is a chain of hops that carries the defect on without end, at least partly along the named direction, and its migration barrier is its highest point over that defect's lowest form. Either element could hop into the vacancy, making antisites near it (up to three in the search's starts), so the defect is any such group that lacks one Al atom, and it travels whole. Routes that need a second vacancy are left out. The clean interface has the crystal's composition, and a strongly bound defect may mean that a real one doesn't. Each migration barrier counts from the lowest state in its own cell, so where the interface binds the mover it can have a higher one than the crystal and still carry more.", "known_errors": "In random cases without a gap, a second search, twice as hard and on another potential, changed the easiest direction's value by 0.03 eV on average (2% of the mean value), and by over 0.1 eV in 4 of 32, and the other direction's by 0.02 eV on average (1% of the mean value), and by over 0.1 eV in 3 of 32. In tests, mostly of metals' grain boundaries, a new search in a cell of about twice the area changed the easiest direction's value by 0.15 eV on average (8% of the mean value), and by over 0.1 eV in 7 of 12, and the other direction's by 0.13 eV on average (6% of the mean value), and by over 0.1 eV in 3 of 11. One ordered boundary or interface at 0 K isn't a real one, which is more disordered and has many routes. ", "lab_check": "This sort missed its lab check, of activation energies along wires' interfaces. Differences between liners or caps were off by 0.39 eV, or 128% of their measured size. Real liners and caps are often amorphous, and ours are crystals.", "clean_interface": {"method": "r²SCAN", "surface_cells_of_wire_and_partner": [1, 4], "angle_between_their_shortest_lattice_vectors_deg": 0.0, "wire_strain_percent": 0, "partner_principal_strains_percent": [-1.6, -1.6], "wire_thickness_A": 13.1, "partner_thickness_A": 9.9, "wire_atoms_in_a_full_layer": 12, "wire_atoms_added_at_the_interface": 0, "wires_outer_layers": [{"atoms": 12, "spacing_from_the_partners_first_layer_A": 1.2}], "pairs_across_the_interface": {"Al-N": {"shortest_A": 2.01, "within_2.3_A": {"pairs_per_nm2": 31.1, "mean_A": 2.02}}, "Al-Ta": {"shortest_A": 3.06, "within_3.49_A": {"pairs_per_nm2": 31.1, "mean_A": 3.08}}, "Sc-N": {"shortest_A": 2.17, "within_2.89_A": {"pairs_per_nm2": 10.4, "mean_A": 2.17}}, "Sc-Ta": {"shortest_A": 3.2, "within_4.08_A": {"pairs_per_nm2": 10.4, "mean_A": 3.2}}}, "work_of_parting_one_layer_within_the_wire_J_m2": 2.63, "found_by": "learned potentials' searches over translations and the number of the wire's formula units, with the lowest forms relaxed in r²SCAN. The orientation and termination were chosen, and the interface was kept sharp."}, "in_the_perfect_crystal": [{"defect": "the Al vacancy", "searched": {"PET-MAD": {"starts": 78, "forms": 46, "paths": 24}, "r²SCAN": {"forms": 7, "paths": 1}}, "forms": [{"form": "A", "emptiest_Al_site_before_it_was_emptied": {"neighbours_A": {"Sc": [2.89, 2.89, 2.89, 2.89], "Al": [2.89, 2.89, 2.89, 2.89, 2.89, 2.89, 2.89, 2.89]}, "next_atom_beyond_those_A": 4.09, "Voronoi_volume_A3": 17.1}, "nearest_atom_to_that_site_now_A": 2.86, "over_the_lowest_form_eV": {"r²SCAN": 0.0}}, {"form": "B", "antisites": ["Sc on Al, 2.9 Å from the empty site"], "element_of_the_empty_site": "Sc", "emptiest_Sc_site_before_it_was_emptied": {"neighbours_A": {"Al": [2.89, 2.89, 2.89, 2.89, 2.89, 2.89, 2.89, 2.89, 2.89, 2.89, 2.89, 2.89]}, "next_atom_beyond_those_A": 4.09, "Voronoi_volume_A3": 17.1}, "nearest_atom_to_that_site_now_A": 2.6, "over_the_lowest_form_eV": {"r²SCAN": 1.49}}, {"form": "C", "antisites": ["Sc on Al, 5.0 Å from the empty site"], "element_of_the_empty_site": "Sc", "emptiest_Sc_site_before_it_was_emptied": {"neighbours_A": {"Al": [2.89, 2.89, 2.89, 2.89, 2.89, 2.89, 2.89, 2.89, 2.89, 2.89, 2.89, 2.89]}, "next_atom_beyond_those_A": 4.09, "Voronoi_volume_A3": 17.1}, "nearest_atom_to_that_site_now_A": 2.8, "over_the_lowest_form_eV": {"r²SCAN": 1.73}}, {"form": "D", "antisites": ["Al on Sc, 2.9 Å from the empty site", "Sc on Al, 5.8 Å from the empty site"], "element_of_the_empty_site": "Al", "emptiest_Al_site_before_it_was_emptied": {"neighbours_A": {"Sc": [2.89, 2.89, 2.89, 2.89], "Al": [2.89, 2.89, 2.89, 2.89, 2.89, 2.89, 2.89, 2.89]}, "next_atom_beyond_those_A": 4.09, "Voronoi_volume_A3": 17.1}, "nearest_atom_to_that_site_now_A": 2.59, "over_the_lowest_form_eV": {"r²SCAN": 2.69}}, {"form": "E", "antisites": ["Al on Sc, 2.9 Å from the empty site", "Sc on Al, 2.9 Å from the empty site"], "element_of_the_empty_site": "Al", "emptiest_Al_site_before_it_was_emptied": {"neighbours_A": {"Sc": [2.89, 2.89, 2.89, 2.89], "Al": [2.89, 2.89, 2.89, 2.89, 2.89, 2.89, 2.89, 2.89]}, "next_atom_beyond_those_A": 4.09, "Voronoi_volume_A3": 17.1}, "nearest_atom_to_that_site_now_A": 2.3, "over_the_lowest_form_eV": {"r²SCAN": 2.73}}, {"form": "F", "antisites": ["Al on Sc, 2.9 Å from the empty site", "Sc on Al, 4.1 Å from the empty site"], "element_of_the_empty_site": "Al", "emptiest_Al_site_before_it_was_emptied": {"neighbours_A": {"Sc": [2.89, 2.89, 2.89, 2.89], "Al": [2.89, 2.89, 2.89, 2.89, 2.89, 2.89, 2.89, 2.89]}, "next_atom_beyond_those_A": 4.09, "Voronoi_volume_A3": 17.1}, "nearest_atom_to_that_site_now_A": 2.45, "over_the_lowest_form_eV": {"r²SCAN": 2.78}}, {"form": "G", "antisites": ["Al on Sc, 2.9 Å from the empty site", "Sc on Al, 5.0 Å from the empty site"], "element_of_the_empty_site": "Al", "emptiest_Al_site_before_it_was_emptied": {"neighbours_A": {"Sc": [2.89, 2.89, 2.89, 2.89], "Al": [2.89, 2.89, 2.89, 2.89, 2.89, 2.89, 2.89, 2.89]}, "next_atom_beyond_those_A": 4.09, "Voronoi_volume_A3": 17.1}, "nearest_atom_to_that_site_now_A": 2.51, "over_the_lowest_form_eV": {"r²SCAN": 2.91}}], "main_hops": [{"hop": 1, "between_forms": ["A", "A"], "atoms_that_move_A": [["Al", 2.83]], "Al_at_the_top": {"neighbours_A": {"Al": [2.54, 2.54, 2.95, 2.95], "Sc": [2.77, 2.77]}, "next_atom_beyond_those_A": 3.44, "Voronoi_volume_A3": 21.6, "Bader_charge_e": -0.72}, "top_over_its_two_ends_eV": {"r²SCAN": [1.05, 1.05]}, "top_over_the_lowest_form_eV": {"r²SCAN": 1.05}}], "lowest_route_in_any_direction": {"hops_in_a_repeat": 2, "repeat_A": 4.09, "highest_hop": 1, "migration_barrier_eV": {"r²SCAN": 1.05, "PBEsol": 0.99, "RPBE": 0.91}}}], "at_the_interface": [{"defect": "the Al vacancy", "searched": {"PET-MAD": {"starts": 789, "forms": 254, "paths": 134}, "r²SCAN": {"forms": 8, "paths": 3, "further_tops_looked_at": 1}}, "forms": [{"form": "A", "antisites": ["Sc on Al, 2.9 Å from the empty site"], "element_of_the_empty_site": "Sc", "emptiest_Sc_site_before_it_was_emptied": {"height_A": -0.72, "neighbours_A": {"N": [2.17, 2.17, 2.17]}, "next_atom_beyond_those_A": 2.81, "Voronoi_volume_A3": 13.4}, "nearest_atom_to_that_site_now_A": 2.2, "over_the_lowest_form_eV": {"r²SCAN": 0.0}}, {"form": "B", "emptiest_Al_site_before_it_was_emptied": {"height_A": -0.56, "neighbours_A": {"N": [2.01, 2.01, 2.04]}, "next_atom_beyond_those_A": 2.8, "Voronoi_volume_A3": 12.8}, "nearest_atom_to_that_site_now_A": 2.09, "over_the_lowest_form_eV": {"r²SCAN": 0.02}}, {"form": "C", "emptiest_Al_site_before_it_was_emptied": {"height_A": -0.56, "neighbours_A": {"N": [2.01, 2.01, 2.04]}, "next_atom_beyond_those_A": 2.8, "Voronoi_volume_A3": 12.8}, "nearest_atom_to_that_site_now_A": 2.09, "over_the_lowest_form_eV": {"r²SCAN": 0.02}}, {"form": "D", "antisites": ["Sc on Al, 5.0 Å from the empty site"], "element_of_the_empty_site": "Sc", "emptiest_Sc_site_before_it_was_emptied": {"height_A": -0.72, "neighbours_A": {"N": [2.17, 2.17, 2.17]}, "next_atom_beyond_those_A": 2.81, "Voronoi_volume_A3": 13.4}, "nearest_atom_to_that_site_now_A": 2.2, "over_the_lowest_form_eV": {"r²SCAN": 0.12}}, {"form": "E", "antisites": ["Al on Sc, 2.9 Å from the empty site", "Sc on Al, 3.0 Å from the empty site"], "element_of_the_empty_site": "Al", "emptiest_Al_site_before_it_was_emptied": {"height_A": -0.56, "neighbours_A": {"N": [2.01, 2.01, 2.04]}, "next_atom_beyond_those_A": 2.8, "Voronoi_volume_A3": 12.8}, "nearest_atom_to_that_site_now_A": 2.1, "over_the_lowest_form_eV": {"r²SCAN": 0.73}}], "main_hops": [{"hop": 1, "between_forms": ["C", "B"], "atoms_that_move_A": [["Al", 2.72]], "Al_at_the_top": {"height_A": -0.6, "neighbours_A": {"N": [1.81]}, "next_atom_beyond_those_A": 2.24, "Voronoi_volume_A3": 15.2, "Bader_charge_e": 0.88}, "top_over_its_two_ends_eV": {"r²SCAN": [1.01, 1.01]}, "top_over_the_lowest_form_eV": {"r²SCAN": 1.03}}, {"hop": 2, "between_forms": ["C", "B"], "atoms_that_move_A": [["Al", 2.91]], "Al_at_the_top": {"height_A": -1.13, "neighbours_A": {"N": [1.86]}, "next_atom_beyond_those_A": 2.48, "Voronoi_volume_A3": 16.5, "Bader_charge_e": 0.32}, "top_over_its_two_ends_eV": {"r²SCAN": [1.09, 1.09]}, "top_over_the_lowest_form_eV": {"r²SCAN": 1.11}}], "lowest_route_along_[10-1]": {"hops_in_a_repeat": 2, "repeat_A": {"[10-1]": 5.78, "[-12-1]": 0.0}, "highest_hop": 2, "migration_barrier_eV": {"r²SCAN": 1.11, "PBEsol": 1.2, "RPBE": 0.99}}, "lowest_route_along_[-12-1]": {"hops_in_a_repeat": 2, "repeat_A": {"[10-1]": 2.89, "[-12-1]": 5.01}, "highest_hop": 2, "migration_barrier_eV": {"r²SCAN": 1.11, "PBEsol": 1.2, "RPBE": 0.99}}}], "result": {"in the perfect crystal": {"migration_barrier_eV": {"r²SCAN": 1.05, "PBEsol": 0.99, "RPBE": 0.91}}, "along [10-1]": {"migration_barrier_eV": {"r²SCAN": 1.11, "PBEsol": 1.2, "RPBE": 0.99}}, "along [-12-1]": {"migration_barrier_eV": {"r²SCAN": 1.11, "PBEsol": 1.2, "RPBE": 0.99}}, "segregation_energy_eV_negative_if_bound": {"r²SCAN": -0.74, "PBEsol": -0.63, "RPBE": -0.81}, "easiest_top_over_the_lowest_state_in_the_perfect_crystal_eV": {"r²SCAN": 0.37, "PBEsol": 0.56, "RPBE": 0.19}, "easiest_direction_less_the_perfect_crystal_eV": {"r²SCAN": 0.06, "PBEsol": 0.21, "RPBE": 0.09}, "agreement": "The methods agree on the sign. In r²SCAN, PBEsol and RPBE the migration barrier is higher along the interface. They span 0.15 eV, or 71% of the largest.", "with_the_segregation_energy_counted": {"about": "That difference plus the segregation energy is the change in the activation energy of the flux that this defect carries, while it's dilute and in equilibrium with the perfect crystal. A strongly bound one soon fills its sites, and then gains less. Another defect may carry more.", "easiest_direction_less_the_perfect_crystal_eV": {"r²SCAN": -0.68, "PBEsol": -0.43, "RPBE": -0.72}, "agreement": "The methods agree on the sign. In r²SCAN, PBEsol and RPBE that flux has a lower activation energy along the interface. They span 0.29 eV, or 40% of the largest."}, "log10_rates": {"about": "The common logarithm of (kT/h) exp(−E/kT), per second, with that migration barrier as E. The prefactor is assumed, and entropies and correlation are left out, so it may be off by a few powers of ten. It's for a defect that is already there.", "at_100_C": {"easiest direction": {"r²SCAN": -2.1, "PBEsol": -3.3, "RPBE": -0.5, "spread": 2.8}, "perfect crystal": {"r²SCAN": -1.3, "PBEsol": -0.5, "RPBE": 0.6, "spread": 1.9}}, "at_400_C": {"easiest direction": {"r²SCAN": 4.8, "PBEsol": 4.2, "RPBE": 5.7, "spread": 1.5}, "perfect crystal": {"r²SCAN": 5.3, "PBEsol": 5.7, "RPBE": 6.3, "spread": 1.0}}}}, "structures": {"of": "the Al vacancy, at the interface, relaxed in r²SCAN", "cell_A": [[8.6688, 5.0049, 0.0], [-8.6688, 5.0049, 0.0], [-2.8896, 1.6683, 22.9648]], "interface_at_z_A": 11.48, "symbols": "Sc Ta Ta Ta Ta N N N N Sc Ta Ta Ta Ta N N N N Sc Ta Ta Ta Ta N N N N Al Al Al Al Al Al Al Al Al Sc Sc Sc Sc Sc N N N N Ta Ta Ta Ta N N N N Ta Ta Ta Ta N N N N Sc Sc Sc Sc Sc N N N N Ta Ta Ta Ta N N N N Ta Ta Ta Ta N N N N Sc Sc Sc Sc Sc N N N N Ta Ta Ta Ta N N N N Ta Ta Ta Ta N N N N Al Al Al Al Al Al Al Al Al Al Al Al Al Al Al Al Al Al Al Al Al Al Al Al Al Al Al Al Al Al Al Al Al Al Al Al Al Al Al Al Al Al Al Al", "lowest_form_A": [[-2.89, 5.0, 22.12], [-0.0, 1.66, 19.3], [1.45, 4.17, 19.3], [2.89, 1.67, 19.3], [-1.45, 4.17, 19.3], [-1.4, 5.86, 20.74], [-2.89, 3.28, 20.74], [-4.38, 5.86, 20.74], [-0.0, 3.34, 20.67], [-5.78, 10.01, 22.12], [-2.89, 6.67, 19.3], [-1.44, 9.18, 19.3], [-0.0, 6.67, 19.3], [-4.34, 9.18, 19.3], [-4.29, 10.87, 20.74], [-5.78, 8.29, 20.74], [-7.27, 10.87, 20.74], [-2.89, 8.34, 20.67], [-0.0, 10.01, 22.12], [2.89, 6.67, 19.3], [4.34, 9.18, 19.3], [5.78, 6.67, 19.3], [1.44, 9.18, 19.3], [1.49, 10.87, 20.74], [-0.0, 8.29, 20.74], [-1.49, 10.87, 20.74], [2.89, 8.34, 20.67], [1.42, 2.52, 21.87], [-0.0, 4.97, 21.87], [-1.42, 2.52, 21.87], [-1.47, 7.52, 21.87], [-2.89, 9.98, 21.87], [-4.31, 7.52, 21.87], [4.31, 7.52, 21.87], [2.89, 9.98, 21.87], [1.47, 7.52, 21.87], [2.9, 1.67, 1.32], [-2.88, 5.0, 3.78], [0.02, 3.33, 6.12], [2.9, 1.68, 8.51], [-0.14, 5.02, 10.92], [-1.47, 5.9, 12.18], [-2.89, 3.29, 12.15], [-4.37, 5.86, 12.15], [-0.02, 3.24, 12.05], [-0.0, 1.66, 13.51], [1.44, 4.18, 13.49], [2.88, 1.67, 13.53], [-1.46, 4.18, 13.48], [-1.45, 5.84, 14.96], [-2.89, 3.34, 14.96], [-4.34, 5.83, 14.96], [-0.0, 3.34, 14.95], [-0.0, 1.67, 16.4], [1.44, 4.17, 16.4], [2.89, 1.67, 16.41], [-1.45, 4.17, 16.4], [-1.45, 5.84, 17.85], [-2.89, 3.34, 17.85], [-4.33, 5.84, 17.85], [-0.0, 3.34, 17.85], [0.01, 6.67, 1.32], [-5.77, 10.01, 3.77], [-2.88, 8.35, 6.16], [0.03, 6.75, 8.45], [-5.75, 10.01, 10.8], [-4.3, 10.86, 12.11], [-5.78, 8.31, 12.11], [-7.22, 10.88, 12.11], [-2.9, 8.33, 11.98], [-2.9, 6.66, 13.5], [-1.44, 9.17, 13.5], [0.01, 6.68, 13.52], [-4.34, 9.17, 13.5], [-4.34, 10.84, 14.96], [-5.78, 8.35, 14.96], [-7.22, 10.84, 14.96], [-2.89, 8.34, 14.96], [-2.89, 6.67, 16.4], [-1.45, 9.17, 16.4], [0.0, 6.67, 16.41], [-4.34, 9.17, 16.4], [-4.34, 10.84, 17.85], [-5.78, 8.35, 17.85], [-7.22, 10.84, 17.85], [-2.89, 8.34, 17.85], [5.78, 6.67, 1.32], [0.01, 10.02, 3.77], [2.9, 8.35, 6.15], [5.78, 6.67, 8.51], [0.01, 10.02, 10.8], [1.48, 10.85, 12.11], [0.0, 8.32, 12.11], [-1.48, 10.84, 12.11], [2.9, 8.35, 11.97], [2.9, 6.67, 13.49], [4.35, 9.18, 13.48], [5.78, 6.66, 13.53], [1.45, 9.18, 13.5], [1.44, 10.84, 14.97], [0.0, 8.35, 14.96], [-1.44, 10.84, 14.97], [2.89, 8.34, 14.95], [2.89, 6.67, 16.4], [4.33, 9.17, 16.4], [5.78, 6.67, 16.41], [1.45, 9.17, 16.4], [1.44, 10.84, 17.85], [0.0, 8.34, 17.85], [-1.44, 10.84, 17.85], [2.89, 8.34, 17.85], [-1.46, 4.19, 1.43], [0.01, 1.64, 1.42], [1.48, 4.19, 1.43], [1.47, 2.5, 3.75], [0.01, 5.02, 3.76], [-1.45, 2.5, 3.76], [4.36, 0.83, 6.16], [2.91, 3.33, 6.13], [1.47, 0.84, 6.13], [-1.46, 4.19, 8.47], [0.01, 1.72, 8.52], [1.42, 4.19, 8.49], [1.51, 2.46, 10.94], [-1.58, 2.49, 10.96], [-4.35, 9.19, 1.43], [-2.88, 6.65, 1.43], [-1.42, 9.19, 1.43], [-1.43, 7.51, 3.76], [-2.88, 10.02, 3.76], [-4.33, 7.5, 3.77], [1.46, 5.84, 6.12], [0.01, 8.35, 6.11], [-1.43, 5.84, 6.13], [-4.3, 9.16, 8.52], [-2.86, 6.64, 8.59], [-1.46, 9.18, 8.52], [-1.43, 7.44, 10.96], [-2.89, 10.06, 10.94], [-4.34, 7.38, 10.96], [1.43, 9.19, 1.43], [2.9, 6.65, 1.43], [4.36, 9.19, 1.43], [4.35, 7.51, 3.76], [2.9, 10.02, 3.77], [1.45, 7.51, 3.76], [7.23, 5.84, 6.13], [5.8, 8.35, 6.14], [4.35, 5.85, 6.13], [1.5, 9.19, 8.52], [2.91, 6.72, 8.51], [4.38, 9.2, 8.57], [4.44, 7.56, 10.96], [3.0, 10.08, 10.96], [1.4, 7.49, 10.92]], "top_of_the_easiest_route_A": [[-2.89, 5.0, 22.12], [0.0, 1.66, 19.3], [1.45, 4.17, 19.3], [2.89, 1.67, 19.3], [-1.45, 4.17, 19.3], [-1.4, 5.86, 20.74], [-2.89, 3.28, 20.74], [-4.38, 5.86, 20.74], [0.0, 3.34, 20.67], [-5.78, 10.01, 22.12], [-2.89, 6.67, 19.3], [-1.44, 9.18, 19.3], [0.0, 6.67, 19.3], [-4.34, 9.18, 19.3], [-4.29, 10.87, 20.74], [-5.78, 8.29, 20.74], [-7.27, 10.87, 20.74], [-2.89, 8.34, 20.67], [0.0, 10.01, 22.12], [2.89, 6.67, 19.3], [4.34, 9.18, 19.3], [5.78, 6.67, 19.3], [1.44, 9.18, 19.3], [1.49, 10.87, 20.74], [0.0, 8.29, 20.74], [-1.49, 10.87, 20.74], [2.89, 8.34, 20.67], [1.42, 2.52, 21.87], [0.0, 4.97, 21.87], [-1.42, 2.52, 21.87], [-1.47, 7.52, 21.87], [-2.89, 9.98, 21.87], [-4.31, 7.52, 21.87], [4.31, 7.52, 21.87], [2.89, 9.98, 21.87], [1.47, 7.52, 21.87], [2.9, 1.67, 1.31], [-2.88, 5.01, 3.76], [0.02, 3.34, 6.1], [2.9, 1.69, 8.5], [-2.78, 5.02, 10.82], [-1.46, 5.9, 12.17], [-2.92, 3.31, 12.12], [-4.36, 5.85, 12.1], [-0.1, 3.28, 12.11], [0.01, 1.66, 13.49], [1.43, 4.16, 13.44], [2.88, 1.68, 13.51], [-1.45, 4.19, 13.49], [-1.45, 5.84, 14.97], [-2.89, 3.34, 14.97], [-4.34, 5.84, 14.97], [-0.0, 3.34, 14.94], [0.0, 1.67, 16.4], [1.44, 4.17, 16.39], [2.89, 1.67, 16.4], [-1.44, 4.17, 16.4], [-1.45, 5.84, 17.85], [-2.89, 3.34, 17.86], [-4.33, 5.84, 17.86], [0.0, 3.34, 17.85], [0.01, 6.67, 1.32], [-5.77, 10.02, 3.76], [-2.87, 8.35, 6.16], [0.02, 6.66, 8.51], [-5.85, 9.96, 10.83], [-4.31, 10.86, 12.1], [-5.74, 8.33, 12.15], [-7.21, 10.89, 12.15], [-2.89, 8.35, 11.99], [-2.9, 6.68, 13.52], [-1.44, 9.17, 13.51], [0.0, 6.66, 13.51], [-4.34, 9.18, 13.51], [-4.34, 10.84, 14.98], [-5.78, 8.35, 14.96], [-7.22, 10.83, 14.96], [-2.89, 8.34, 14.97], [-2.89, 6.67, 16.41], [-1.44, 9.17, 16.41], [-0.0, 6.67, 16.4], [-4.34, 9.17, 16.41], [-4.34, 10.84, 17.86], [-5.78, 8.34, 17.85], [-7.22, 10.84, 17.85], [-2.89, 8.34, 17.85], [5.79, 6.68, 1.32], [0.01, 10.02, 3.77], [2.91, 8.36, 6.16], [5.78, 6.67, 8.5], [0.07, 10.1, 10.82], [1.49, 10.8, 12.17], [0.0, 8.32, 12.1], [-1.48, 10.83, 12.12], [2.9, 8.34, 11.99], [2.9, 6.67, 13.51], [4.33, 9.18, 13.51], [5.77, 6.67, 13.54], [1.44, 9.16, 13.52], [1.44, 10.84, 14.97], [-0.0, 8.34, 14.97], [-1.44, 10.84, 14.97], [2.89, 8.34, 14.97], [2.89, 6.67, 16.41], [4.33, 9.18, 16.41], [5.78, 6.67, 16.41], [1.44, 9.17, 16.41], [1.44, 10.84, 17.85], [-0.0, 8.34, 17.86], [-1.44, 10.84, 17.86], [2.89, 8.34, 17.85], [-1.47, 4.19, 1.42], [0.01, 1.64, 1.42], [1.48, 4.19, 1.42], [1.47, 2.5, 3.74], [0.01, 5.03, 3.74], [-1.44, 2.5, 3.74], [4.35, 0.84, 6.13], [2.93, 3.3, 6.07], [1.47, 0.84, 6.12], [-1.44, 4.17, 8.41], [0.0, 1.67, 8.41], [1.62, 4.27, 8.26], [0.42, 3.59, 10.35], [-1.64, 2.39, 11.01], [-4.35, 9.19, 1.42], [-2.88, 6.65, 1.42], [-1.42, 9.19, 1.43], [-1.42, 7.51, 3.76], [-2.88, 10.02, 3.76], [-4.32, 7.5, 3.75], [1.43, 5.89, 6.07], [0.02, 8.35, 6.13], [-1.43, 5.86, 6.12], [-4.28, 9.17, 8.54], [-2.86, 6.68, 8.51], [-1.42, 9.18, 8.53], [-1.38, 7.46, 10.99], [-2.91, 10.04, 10.94], [-4.42, 7.5, 10.99], [1.43, 9.2, 1.42], [2.9, 6.65, 1.42], [4.36, 9.19, 1.43], [4.35, 7.51, 3.76], [2.9, 10.03, 3.76], [1.45, 7.52, 3.75], [7.22, 5.84, 6.12], [5.78, 8.34, 6.12], [4.33, 5.84, 6.14], [1.47, 9.19, 8.51], [2.91, 6.72, 8.54], [4.35, 9.19, 8.53], [4.35, 7.47, 10.94], [2.88, 10.09, 10.99], [1.39, 7.43, 10.99]]}, "run_times": ["search for forms and paths on the learned potential PET-MAD (155 atoms): 1,569 s on 16 vCPUs (AMD EPYC).", "r²SCAN relaxations of forms, paths and saddles in the DFT code, 15 runs (107 to 155 atoms): 177 to 2,047 s each on 8 vCPUs (AMD EPYC, Intel Xeon).", "search for forms and paths on the learned potential PET-MAD, 7 runs (107 to 155 atoms): 4 to 563 s each on 8 vCPUs (AMD EPYC, Intel Xeon).", "r²SCAN single point, with a search for lower electronic states, in the DFT code, 7 runs (155 atoms): 624 to 1,286 s each on 16 vCPUs (AMD EPYC, Intel Xeon).", "PBEsol stresses of the perfect crystal, for its lattice, in the DFT code (4 atoms): 5 s on 16 vCPUs (AMD EPYC).", "PBEsol single point, with a search for lower electronic states, in the DFT code, 3 runs (155 atoms): 259 to 814 s each on 16 vCPUs (AMD EPYC, Intel Xeon).", "RPBE stresses of the perfect crystal, for its lattice, in the DFT code (4 atoms): 5 s on 16 vCPUs (AMD EPYC).", "RPBE single point, with a search for lower electronic states, in the DFT code, 3 runs (155 atoms): 612 to 1,037 s each on 16 vCPUs (Intel Xeon).", "r²SCAN single point, with a search for lower electronic states, in the DFT code (156 atoms): 55 s on one H200.", "PBEsol single point, with a search for lower electronic states, in the DFT code (156 atoms): 21 s on one H200.", "RPBE single point, with a search for lower electronic states, in the DFT code (156 atoms): 22 s on one H200.", "r²SCAN single point, with a search for lower electronic states, in the DFT code, 9 runs (107 to 108 atoms): 312 to 865 s each on 8 vCPUs (AMD EPYC, Intel Xeon).", "PBEsol single point, with a search for lower electronic states, in the DFT code, 3 runs (107 to 108 atoms): 115 to 160 s each on 8 vCPUs (AMD EPYC, Intel Xeon).", "RPBE single point, with a search for lower electronic states, in the DFT code, 3 runs (107 to 108 atoms): 118 to 154 s each on 8 vCPUs (AMD EPYC)."]}